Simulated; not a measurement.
{"property": "energy of slip along a plane", "host": "Al", "host_structure": "fcc", "slip": "slip by 1/2[1 -1 0] on (1 1 1)", "series": ["The slip by 1/2[1 -1 0] on (1 1 1) in fcc crystals", "Slip in fcc Al"], "definition": "It's the generalised stacking-fault energy: the excess over the perfect crystal, for each unit of area, as the crystal above a plane slips on that below. Its highest value is the unstable fault energy, and isn't a dislocation's Peierls barrier. On the straight path the atoms and the cell relax only along the normal. Its second half mirrors its first. On the free path they also relax sideways, at right angles to the vector. No atom relaxes along the vector, and the plane keeps its smallest cell, so a lower route may exist.", "method": "r²SCAN, with plane waves and PAW, in a leaning periodic cell of 10 atoms with no vacuum, and one slip plane in its 23 Å. The learned potential PET-MAD mapped 121 shifts, up to 1.0 Å to either side of the straight path. Its lowest route gave the free path's starts. The plane waves faded out smoothly about a cutoff of 300 eV, with Gaussian smearing of 0.2 eV, and energies are taken to zero width. It was relaxed on 23×23×3 k-points, and its energy is on 43×43×6. The DFT code's search for lower electronic states ran on each final structure, and included magnetic ones. PBEsol, RPBE and LDA repeated the highest points as single points on r²SCAN's structures, at 300, 300 and 300 eV. The structures were scaled by 1.005 for PBEsol, 1.018 for RPBE and 0.997 for LDA, which brings the pure host to that functional's own volume. There is no spin–orbit coupling, and no vibration or temperature. Neighbours are listed out to 3.45 Å, or to 1.22 times the nearest one's distance if that is more.", "known_errors": "The energy of slip hasn't been checked against measurements. Cells half as long again moved six curves' tops by 0.3% on average. A search on a wider grid, with about four times the points, found no lower unbroken path for any of 20 curves drawn at random.", "geometry_r2SCAN": {"vector_in_the_printed_cells_ang": [1.412, -2.446, 0.0], "its_length_ang": 2.825, "gap_between_the_atomic_planes_ang": 2.307}, "straight_path": {"highest_energy_mJ_per_m2": {"r2SCAN": 464, "PBEsol": 358, "RPBE": 319, "LDA": 353}, "its_share_of_the_vector": 0.5, "steepest_slope_r2SCAN_GPa": 5.37, "curve_r2SCAN": {"share_of_the_vector": [0.1, 0.2, 0.3, 0.4, 0.5], "energy_mJ_per_m2": [63.4, 206, 345, 435, 464], "restoring_stress_GPa": [4.12, 5.29, 4.11, 2.1, 0.0], "expansion_along_the_normal_ang": [0.04], "shortest_distance_across_the_plane_ang": ["Al–Al 2.72", "Al–Al 2.68", "Al–Al 2.68", "Al–Al 2.68", "Al–Al 2.68"]}, "at_the_highest_point_r2SCAN": {"on_the_coarser_mesh_mJ_per_m2": 466, "nearest_inequivalent_atoms": [{"element": "Al", "height_ang": -3.59, "neighbours_ang": "9 Al at 2.825, 3 Al at 2.832"}, {"element": "Al", "height_ang": -1.28, "neighbours_ang": "1 Al at 2.682, 6 Al at 2.825, 3 Al at 2.832, 2 Al at 3.344"}], "cell_ang": [[2.825, 0.0, 0.0], [1.412, 2.446, 0.0], [-0.706, -0.408, 23.351]], "atoms_ang": ["Al 1.412 0.815 1.012", "Al 2.825 1.631 3.322", "Al 0.000 0.000 5.633", "Al 1.412 0.815 7.940", "Al 2.825 1.631 10.255", "Al 2.119 1.223 12.810", "Al 3.531 2.039 15.125", "Al 0.706 0.408 17.432", "Al 2.119 1.223 19.743", "Al 3.531 2.039 22.053"]}}, "free_path": {"highest_energy_mJ_per_m2": {"r2SCAN": 217, "PBEsol": 169, "RPBE": 154, "LDA": 171}, "its_share_of_the_vector": 0.3, "curve_r2SCAN": {"share_of_the_vector": [0.2, 0.3, 0.4, 0.5, 0.6, 0.7, 0.8, 0.9], "energy_mJ_per_m2": [59.7, 165, 217, 190, 157, 190, 217, 165, 59.7], "restoring_stress_GPa": [3.64, 3.17, 0.38, -1.53, 0.0, 1.53, -0.38, -3.17, -3.64], "expansion_along_the_normal_ang": [0.05, 0.11, 0.08, 0.06, 0.08, 0.11, 0.05], "move_to_the_side_ang": [-0.05, -0.22, -0.46, -0.67, -0.8, -0.67, -0.46, -0.22, -0.05], "shortest_distance_across_the_plane_ang": ["Al–Al 2.74", "Al–Al 2.74", "Al–Al 2.77", "Al–Al 2.78", "Al–Al 2.84", "Al–Al 2.78", "Al–Al 2.77", "Al–Al 2.74", "Al–Al 2.74"]}, "at_the_highest_point_r2SCAN": {"on_the_coarser_mesh_mJ_per_m2": 213, "nearest_inequivalent_atoms": [{"element": "Al", "height_ang": -3.51, "neighbours_ang": "1 Al at 2.819, 10 Al at 2.826, 1 Al at 2.842"}, {"element": "Al", "height_ang": -1.2, "neighbours_ang": "1 Al at 2.774, 1 Al at 2.790, 8 Al at 2.826, 1 Al at 2.842, 1 Al at 3.313"}, {"element": "Al", "height_ang": 1.2, "neighbours_ang": "1 Al at 2.774, 1 Al at 2.790, 8 Al at 2.825, 1 Al at 2.847, 1 Al at 3.313"}, {"element": "Al", "height_ang": 3.51, "neighbours_ang": "1 Al at 2.818, 10 Al at 2.825, 1 Al at 2.847"}], "cell_ang": [[2.825, 0.0, 0.0], [1.412, 2.446, 0.0], [-1.385, -0.147, 23.176]], "atoms_ang": ["Al 1.430 0.826 1.094", "Al 2.840 1.640 3.402", "Al 0.012 0.007 5.711", "Al 1.419 0.819 8.015", "Al 2.845 1.643 10.331", "Al 1.448 1.489 12.723", "Al 2.884 2.317 15.038", "Al 0.051 0.682 17.343", "Al 1.462 1.496 19.652", "Al 2.872 2.311 21.960"]}}, "perfect_crystal_r2SCAN": {"space_group": "Fm-3m (225)", "unstrained_cell_to_which_the_indices_refer": {"a_ang": 3.995, "b_ang": 3.995, "c_ang": 3.995, "alpha": 90.0, "beta": 90.0, "gamma": 90.0}, "bulk_modulus_at_fixed_shape_and_sites_GPa": 92, "atoms": [{"element": "Al", "neighbours_ang": "12 Al at 2.825"}]}, "run_times": ["r²SCAN relaxation of the perfect crystal, in the DFT code (1 atoms): 9 s on 8 vCPUs (AMD EPYC).", "a search of paths of slip on the learned potential PET-MAD (6 atoms): 19 s on 16 vCPUs (Intel Xeon).", "r²SCAN single points of the perfect crystal, in the DFT code (10 atoms): 49 s on 8 vCPUs (AMD EPYC).", "r²SCAN relaxations and single points along a slip, in the DFT code, 3 runs (10 atoms): 96 to 1,094 s each on 16 vCPUs (AMD EPYC).", "PBEsol search for the perfect crystal's volume, in the DFT code (1 atoms): 4 s on 8 vCPUs (AMD EPYC).", "PBEsol single points on r²SCAN's structures, in the DFT code (10 atoms): 111 s on 16 vCPUs (AMD EPYC).", "RPBE search for the perfect crystal's volume, in the DFT code (1 atoms): 5 s on 8 vCPUs (AMD EPYC).", "RPBE single points on r²SCAN's structures, in the DFT code (10 atoms): 112 s on 16 vCPUs (AMD EPYC).", "LDA search for the perfect crystal's volume, in the DFT code (1 atoms): 4 s on 8 vCPUs (AMD EPYC).", "LDA single points on r²SCAN's structures, in the DFT code (10 atoms): 147 s on 16 vCPUs (AMD EPYC)."]}